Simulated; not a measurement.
{"film": "amorphous In–Sn oxide (In:Sn = 5:1)", "defect": "one H in an oxygen vacancy", "series": "Single H atoms in oxygen vacancies in amorphous In–Sn oxide (In:Sn = 5:1), from site to site", "method": "Plane-wave PAW DFT in our DFT code, at the one k-point (¼, ¼, ¼) and at the film's own fixed lattice. r²SCAN found the structures, with the middle of a smooth cutoff at 330 eV in the searches and then at 540 eV. HSE06, DD-PBE0 and HISS are single points at those structures, at 510 eV. DD-PBE0 has 1/ε∞ = 0.242 of exact exchange, by the film's calculated ε∞, and HISS is a double range-separated hybrid. An even number of electrons was relaxed without spin, and then tested for a lower magnetic state in r²SCAN, but in the hybrids only at saddles with a narrow gap. \"HSE06, relaxed\" is no single point, but has each structure converged again in HSE06. At each charge DFT relaxed starting structures about the site, and for a full shell that stayed there a learned potential proposed more. The lowest form at the site was taken, which needn't be the lowest in the cell. Where hops were searched, it then settled, step by step, into any lower minimum that it reaches with its electrons kept, either over less than 0.2 eV or, if that minimum is no hop away, by a way no higher than its lowest hop. Values are for the settled form unless they say otherwise. Only forms with the H on metal were searched, and a hydroxyl beside trapped electrons may lie lower, as one did by 1.1 eV in r²SCAN in a cell of amorphous SnO₂. Further electrons count as the defect's if a metal within 4.2 Å of the H has a good share of them, so their trap may be a new bond beside it. Some starts at −1 moved metals, an O or the H by 1 to 3 Å to make room for one, and how fast such a form arises is unknown. The learned potential followed up only the first round of those starts, and only where that gave a new or lower form. A hop moves an O or H by over 1.5 Å to another site, or changes what an H is bonded to. It keeps any trapped electrons at every minimum and saddle on its way, and in r²SCAN has a barrier back of at least 0.15 eV. Its barrier is r²SCAN's highest saddle over the start, with no zero-point energy or correction for images. Where it has several, those within 0.1 eV of that one were tested too, and some lower ones, as where its prefactor is large. Its rate adds the waiting time over any of them that lengthens the wait by a quarter or more in some method. An untested one may still be the slowest. A rate is along that one way, and counts no time in any minimum but the start. A hop's end may fall further. A single hop may be undone, so these aren't the activation energies of diffusion. Climbing-image nudged elastic bands (NEBs) ran towards the likeliest neighbouring minima. A saddle was sought at each hump, and any that converged was relaxed down both sides, until saddles, or NEBs with no hump, joined the two ends, or a few rounds had run. The lowest hops found are given, with each sort of end in turn. Rates are from harmonic transition-state theory with quantum modes and no thermal expansion, times Skodje and Truhlar's tunnelling factor for a parabolic barrier. A prefactor is one saddle's rate divided by exp(−barrier/kT), so it includes the zero-point energy, which the barrier leaves out. Every method's rate has r²SCAN's prefactor, in which any other mode within 15 cm⁻¹ of zero counts as 15. The modes are the whole cell's, at the lower cutoff. Structures and charges are r²SCAN's. A metal counts as bonded to O and to H within 2.65 and 2.45 Å for In and 2.6 and 2.35 Å for Sn. A bond to O is broken or made if it passes that by 0.15 Å on both sides. Coordinates are in Å from the O, the vacant site, the H or the middle of two H.", "film's_making": "The film is modelled by 6 cubic and periodic cells of 155 atoms, with no surface and no hydrogen of their own. They're fully oxidised (In at +3, Sn at +4), so no cation dopes them, and they have no carriers. A learned potential cooled each from a melt, at 30 K/ps from 1,900 to 700 K, at no pressure. Its cations began mixed at random, and cells so small can't show whether they would separate. 3 more of this film's cells were dropped for beginning to crystallise. r²SCAN relaxed the cells to zero pressure, though a cube keeps a shear stress, mostly of 1 to 2 GPa, and aged them: it put a vacancy (neutral, and +2) or a proton at each O, or a hydride beside each metal atom, relaxed, undid that and relaxed again, and kept forms that were over 0.04 eV lower with no O–O or metal–metal bond. A wider search can still find lower ones. A sputtered or ALD film isn't made so, and its structure may differ.", "known_errors": "A random sample of defects was repeated, across some tens of amorphous oxides of In or Sn with various other cations. At the same structures, 55 r²SCAN barriers differed in VASP by 0.04 eV (root mean square; 5% of their mean). Against the RPA at the same structures, 227 barriers differed by 14% of their mean in r²SCAN, 8% in HSE06, 7% in DD-PBE0 and 18% in HISS (root mean squares). On average r²SCAN's were 7% lower, and HISS's 7% higher. The following tests are of the same methods in amorphous In–Ga–Zn oxides, and not in this film. At 34 sites r²SCAN's search was repeated with twice the effort and another seed. Of their 50 lowest barriers, 37 stayed within 0.05 eV. The rest moved by a median of 24%, and three several-fold, mostly as the defect began in another form. At the full cutoff and with opposite finite differences, 12 hops' r²SCAN prefactors moved by 0.08 of a decade (root mean square; 20%), but the harmonic approximation itself wasn't tested. Converged again in cells eight times as large, in r²SCAN at the lower cutoff, 61 barriers moved by 0.10 eV (root mean square; 12% of their mean), and most where the defect rearranges the film widely. Nine more had saddles whose filled level lay over r²SCAN's conduction edge or within 0.3 eV of it, and at least four of those ionised. Even with their electrons kept at the defect, the nine fell by 25% on average (17% in HSE06 at those structures), and two by over 75%.", "lab_check": "Nothing that this method gives for defects in this film has been checked against measurements. Against six measured amorphous oxides with Sn or Mg, HSE06's gaps were on average 31% too narrow, and HISS's and DD-PBE0's 12 and 15% off (root mean squares). What follows is of the same method in oxides of In, Ga and Zn alone. We found no measured barrier or rate that is known to be this defect's, so these values are unchecked. Models of films' anneals and transistors' drift that were built on like calculations have missed their tests against measurements.", "cell": {"atoms": "In50 Sn10 O95", "side_Å": 12.59, "film's_density_g/cm³": 6.92}, "site": "cell 2, site 76 (In2Sn2), an O that was chosen at random, apart from its cell's others", "charges": [{"charge": "+1", "start": {"vacant_O_site_in_the_perfect_film": {"its_metals_(and_how_many_O_each_has)": "In at 2.12 Å (5 O), Sn at 2.12 Å (6 O), In at 2.23 Å (6 O), Sn at 2.32 Å (6 O)", "Bader_charge_e": -1.29, "electron's_potential_energy_over_the_mean_at_O_eV": -0.83}, "hydrogen_is": "H on metal", "hydrogen": [{"nearest_O_Å": 2.539, "its_metals": "In at 1.84 Å (4 O), In at 2.23 Å (5 O), Sn at 2.30 Å (5 O)", "Bader_charge_e": -0.47}]}, "search": "36 relaxations at neighbouring places, 22 NEBs and 28 saddles", "hops": [{"hop": "from H on metal to a hydroxyl", "saddles_on_the_way": 1, "H_moves_Å": [2.13], "film's_change": {"furthest_move": "In by 1.13 Å", "move_over_0.5_Å": "2 In and 1 O", "bonds_broken": "3 In–O and 1 Sn–O", "bonds_made": "4 In–O"}, "saddle": {"its_unstable_mode_moves_most": "H", "hydrogen": [{"nearest_O_Å": 1.587, "its_metals": "In at 1.96 Å (4 O), In at 2.10 Å (5 O)", "Bader_charge_e": -0.15}], "atoms_within_3.5_Å_of_the_moving_H_xyz": "H 0.00 0.00 0.00; O -0.29 0.11 1.56; In 0.42 1.52 -1.16; In -0.59 -1.70 -1.07; O -2.47 0.90 0.00; O 0.02 -2.69 0.63; O 2.60 -0.26 1.12; O 1.06 2.75 0.40; In -0.09 -1.87 2.51; In 0.99 1.79 2.39; Sn -2.29 0.58 2.17; O -1.79 -0.51 -2.71; O -2.76 -1.93 -0.46; O -1.27 2.73 -1.64; O 2.68 1.44 -1.60", "imaginary_wavenumber_cm⁻¹": 1092}, "end": {"hydrogen_is": "a hydroxyl", "hydrogen": [{"nearest_O_Å": 0.973, "next_O_Å": 2.54, "between_those_O_Å": 2.93, "nearest_O's_metals": "In at 2.25 Å (6 O), Sn at 2.29 Å (7 O), In at 2.30 Å (6 O)", "Bader_charge_e": 0.51}], "trapped_electrons": {"of_the_highest_filled_level": "In with 4 O has 18% (and gains 0.61 e), In with 5 O has 13% (and gains 0.44 e)", "closest_of_those_metals": "In–In at 3.19 Å, against 3.55 in the perfect film"}}, "end_over_the_start_eV": {"r²SCAN": -0.26, "HSE06": -0.31, "DD-PBE0": -0.31, "HISS": -0.09, "HSE06, relaxed": -0.31}, "barrier_eV": {"r²SCAN": 0.99, "HSE06": 1.08, "DD-PBE0": 1.07, "HISS": 1.34, "HSE06, relaxed": 1.06}, "barrier's_range_across_methods": {"eV": 0.35, "percent_of_their_mean": 32}, "zero-point_change_eV": -0.08, "rates": {"100 °C": {"prefactor_THz": 870.0, "log10_of_the_rate_per_second": {"r²SCAN": 1.6, "HSE06": 0.4, "DD-PBE0": 0.5, "HISS": -3.1, "HSE06, relaxed": 0.6}, "range_in_decades": 4.8, "H's_rate_over_D's": 2.7}, "250 °C": {"prefactor_THz": 390.0, "log10_of_the_rate_per_second": {"r²SCAN": 5.1, "HSE06": 4.2, "DD-PBE0": 4.3, "HISS": 1.7, "HSE06, relaxed": 4.3}, "range_in_decades": 3.4, "H's_rate_over_D's": 1.9}, "400 °C": {"prefactor_THz": 280.0, "log10_of_the_rate_per_second": {"r²SCAN": 7.1, "HSE06": 6.4, "DD-PBE0": 6.4, "HISS": 4.4, "HSE06, relaxed": 6.5}, "range_in_decades": 2.6, "H's_rate_over_D's": 1.7}}}, {"hop": "from H on metal to a hydroxyl", "saddles_on_the_way": 1, "H_moves_Å": [2.65], "film's_change": {"furthest_move": "O by 0.33 Å"}, "saddle": {"its_unstable_mode_moves_most": "H", "hydrogen": [{"nearest_O_Å": 1.494, "its_metals": "In at 1.89 Å (4 O), Sn at 2.11 Å (4 O)", "Bader_charge_e": -0.07}], "atoms_within_3.5_Å_of_the_moving_H_xyz": "H 0.00 0.00 0.00; O 0.32 -0.99 -1.07; In -1.18 0.69 1.30; Sn 0.20 0.84 -1.92; O -0.74 -1.12 2.30; O 2.71 -0.52 0.83; O -2.33 1.20 -1.31; In 2.20 -2.12 -0.59; O 2.19 1.05 -1.96; O -0.12 2.83 -1.75; O -1.73 -2.84 0.22; O 1.41 -2.82 1.24; In -0.83 -2.88 -1.69; O -3.26 -0.32 1.13", "imaginary_wavenumber_cm⁻¹": 1140}, "end": {"hydrogen_is": "a hydroxyl", "hydrogen": [{"nearest_O_Å": 0.974, "next_O_Å": 2.31, "between_those_O_Å": 3.28, "nearest_O's_metals": "Sn at 2.19 Å (5 O), In at 2.24 Å (6 O), In at 2.29 Å (6 O)", "Bader_charge_e": 0.58}], "trapped_electrons": {"of_the_highest_filled_level": "In with 4 O has 16% (and gains 0.58 e), Sn with 5 O has 12% (and gains 0.53 e)", "closest_of_those_metals": "In–Sn at 3.07 Å, against 3.39 in the perfect film"}}, "end_over_the_start_eV": {"r²SCAN": -0.48, "HSE06": -0.58, "DD-PBE0": -0.57, "HISS": -0.45, "HSE06, relaxed": -0.58}, "barrier_eV": {"r²SCAN": 1.09, "HSE06": 1.14, "DD-PBE0": 1.14, "HISS": 1.35, "HSE06, relaxed": 1.14}, "barrier's_range_across_methods": {"eV": 0.26, "percent_of_their_mean": 22}, "zero-point_change_eV": -0.06, "rates": {"100 °C": {"prefactor_THz": 160.0, "log10_of_the_rate_per_second": {"r²SCAN": -0.5, "HSE06": -1.2, "DD-PBE0": -1.2, "HISS": -4.0, "HSE06, relaxed": -1.2}, "range_in_decades": 3.5, "H's_rate_over_D's": 2.8}, "250 °C": {"prefactor_THz": 72.0, "log10_of_the_rate_per_second": {"r²SCAN": 3.4, "HSE06": 2.9, "DD-PBE0": 2.9, "HISS": 0.9, "HSE06, relaxed": 2.9}, "range_in_decades": 2.5, "H's_rate_over_D's": 1.9}, "400 °C": {"prefactor_THz": 54.0, "log10_of_the_rate_per_second": {"r²SCAN": 5.6, "HSE06": 5.2, "DD-PBE0": 5.2, "HISS": 3.6, "HSE06, relaxed": 5.2}, "range_in_decades": 1.9, "H's_rate_over_D's": 1.7}}}, {"hop": "from H on metal to a hydroxyl", "saddles_on_the_way": 2, "H_moves_Å": [2.77], "film's_change": {"furthest_move": "In by 1.31 Å", "move_over_0.5_Å": "1 In and 1 O", "bonds_broken": "3 In–O", "bonds_made": "2 In–O"}, "saddle": {"its_unstable_mode_moves_most": "H", "hydrogen": [{"nearest_O_Å": 1.5, "its_metals": "In at 1.96 Å (4 O), Sn at 2.19 Å (4 O)", "Bader_charge_e": -0.07}], "atoms_within_3.5_Å_of_the_moving_H_xyz": "H 0.00 0.00 0.00; O -1.19 0.12 -0.90; In 1.11 -0.78 1.41; Sn 1.39 -0.29 -1.66; O 1.02 1.74 -1.50; O 1.43 -2.14 -0.82; Sn -2.77 0.30 0.45; O -1.76 1.41 1.82; In 1.37 2.67 0.41; In -1.20 2.28 -1.67; O -2.37 -1.47 1.46; O 0.49 0.34 3.24; O -0.64 3.33 0.21; O 0.50 -0.63 -3.36; O 0.46 -2.32 2.54; In -1.66 -0.64 -3.00", "imaginary_wavenumber_cm⁻¹": 1105}, "end": {"hydrogen_is": "a hydroxyl", "hydrogen": [{"nearest_O_Å": 0.972, "next_O_Å": 2.22, "between_those_O_Å": 2.75, "nearest_O's_metals": "Sn at 2.14 Å (6 O), In at 2.29 Å (6 O)", "Bader_charge_e": 0.58}], "trapped_electrons": {"of_the_highest_filled_level": "In with 3 O has 23% (and gains 0.85 e), Sn with 4 O has 5% (and gains 0.27 e)", "closest_of_those_metals": "In–Sn at 3.15 Å, against 3.39 in the perfect film"}}, "end_over_the_start_eV": {"r²SCAN": 0.12, "HSE06": 0.06, "DD-PBE0": 0.06, "HISS": 0.2, "HSE06, relaxed": 0.04}, "barrier_eV": {"r²SCAN": 1.12, "HSE06": 1.08, "DD-PBE0": 1.09, "HISS": 1.18, "HSE06, relaxed": 1.06}, "barrier's_range_across_methods": {"eV": 0.12, "percent_of_their_mean": 11}, "zero-point_change_eV": -0.04, "rates": {"100 °C": {"prefactor_THz": 170.0, "log10_of_the_rate_per_second": {"r²SCAN": -0.9, "HSE06": -0.3, "DD-PBE0": -0.4, "HISS": -1.7, "HSE06, relaxed": -0.1}, "range_in_decades": 1.6, "H's_rate_over_D's": 2.8}, "250 °C": {"prefactor_THz": 89.0, "log10_of_the_rate_per_second": {"r²SCAN": 3.1, "HSE06": 3.6, "DD-PBE0": 3.5, "HISS": 2.6, "HSE06, relaxed": 3.7}, "range_in_decades": 1.1, "H's_rate_over_D's": 1.9}, "400 °C": {"prefactor_THz": 69.0, "log10_of_the_rate_per_second": {"r²SCAN": 5.4, "HSE06": 5.8, "DD-PBE0": 5.7, "HISS": 5.0, "HSE06, relaxed": 5.9}, "range_in_decades": 0.9, "H's_rate_over_D's": 1.7}}}]}], "note_on_the_runs": "A run of rough relaxations has up to four, with the time of all and the steps of the longest.", "run_times": ["rough r²SCAN relaxations of a search, in our DFT code, 9 runs (155 atoms): 582 to 866 s each on 4 vCPUs (AMD EPYC, Intel Xeon).", "rough r²SCAN bands, with their saddles and descents, in our DFT code, 22 runs (155 atoms): 173 to 3,628 s each on 4 vCPUs (AMD EPYC, AMD EPYC 9755, Intel Xeon).", "r²SCAN saddle search and single point, in our DFT code, 3 runs (155 atoms): 162 to 206 s each on 8 vCPUs (AMD EPYC, Intel Xeon).", "single points in HSE06, DD-PBE0, HISS, with the search for lower states, in our DFT code, 6 runs (155 atoms): 36 to 58 s each on one H100.", "HSE06 saddle search and single point, in our DFT code, 3 runs (155 atoms): 28 to 34 s each on one H100.", "r²SCAN relaxation and single point, in our DFT code, 3 runs (155 atoms): 161 to 176 s each on 8 vCPUs (AMD EPYC, Intel Xeon).", "HSE06 relaxation and single point, in our DFT code, 3 runs (155 atoms): 21 to 27 s each on one H100.", "the whole cell's rough r²SCAN force constants, by finite differences, in our DFT code, 4 runs (155 atoms): 145 to 155 s each on one H100."]}